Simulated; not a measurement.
{"formula": "Zr5Al3S", "space_group": "P6_3/mcm", "property": "orbital make-up of the electronic states", "method": {"name": "r²SCAN, with Löwdin's projections of the states", "program": "our DFT code", "known_error": "In our tests on 61 crystals, our DFT code and VASP agreed within 0.05 eV on a centre and 1 point on a share nine times in ten, but another choice of orbitals often changes a share by 10 to 60% of itself, and typically moves a centre by 0.1 eV, or by 0.3 for an early metal's d and 0.7 for a metal's p."}, "notes": ["Our DFT code projects the states on free atoms' orbitals, made orthogonal by Löwdin's method, and our own script averages over energy, so counts and shares are approximate.", "A shell's centre is the mean energy of the middle 80% of its filled states, over all its element's atoms, and its marks are the means around their 10% and 90% points. Its count includes its share of the bonds, so a formally empty shell has one too.", "Energies are from the Fermi level, and states are counted down to −17 eV. A shell may have gaps between its marks, so its centre is a mean and needn't be a level. Weight in a distant band can pull a mark far out, and the centre too.", "Densities of states are of both spins, and are converged to about 5%, except beside narrow peaks and in dips. Those at the Fermi level are averaged over about 0.1 eV, so beside a steep edge they take in its tail.", "The rest of the states lies in shells that aren't named, such as most elements' outer s, or in no orbital, as between the atoms. Most metals' empty p shells aren't projected on, so their neighbours' counts and shares take in part of that weight."], "caution": "The crystal's structure or ground state is in some doubt; see the notes after the results.", "structure": {"cell": {"a": 8.302, "c": 5.976}, "sites": [["Zr", "4d", "1/3", "2/3", 0], ["Zr", "6g", 0.2519, 0, 0.25], ["Al", "6g", 0.6005, 0, 0.25], ["S", "2b", 0, 0, 0]], "relaxed_in": "r²SCAN", "starting_structure": "a guess, made by putting other elements into another crystal's structure, and relaxing or resizing it with learned potentials"}, "values": {"filled_shells": {"Zr 4d": {"electrons_per_atom": 3.1, "centre_eV": -1.78, "lower_mark_eV": -5.4, "upper_mark_eV": -0.3}, "Al 3p": {"electrons_per_atom": 2.4, "centre_eV": -1.77, "lower_mark_eV": -4.3, "upper_mark_eV": -0.5}, "S 3p": {"electrons_per_atom": 4.4, "centre_eV": -5.62, "lower_mark_eV": -7.2, "upper_mark_eV": -3.2}}, "states_at_the_fermi_level_per_eV_per_atom": 0.57, "mean_states_per_eV_per_atom_in_ranges_from_the_fermi_level": {"−1.5 to 0 eV": 0.91, "−0.3 to 0 eV": 0.55, "0 to 0.3 eV": 0.63, "0 to 1.5 eV": 0.53}, "shares_at_the_fermi_level_percent": {"Zr 4d": 82, "Al 3p": 11, "S 3p": 1, "the rest": 5}, "states_at_the_fermi_level_per_eV_per_atom_of_its_element": {"Zr 4d": 0.84, "Al 3p": 0.2, "S 3p": 0.065}}, "ground_state": {"method": "r²SCAN", "program": "our DFT code", "energy_above_hull_meV_per_atom": 19, "magnetic_order": "ferromagnetic", "kind_of_order_is_decided_in_this_method": false}, "notes_on_the_results": {"notes": ["Within 1.5 eV of the Fermi level the density of states, per eV and atom and averaged over about 0.1 eV, is highest (1.33) at −0.80 eV. It stays above half of that from −1.78 to −0.23 eV, which reaches beyond those 1.5 eV. Within 1.5 eV of the Fermi level it is lowest (0.36) at +1.45 eV.", "The remaining notes are on the crystal's structure and ground state.", "The magnetic order is undecided, since the lowest states are too close to rank with confidence. DFT often gives a metal weak moments that the real one lacks, so this one's may not be real."]}, "run_times": {"this_property": ["Our DFT code, r²SCAN single point with density of states, 2 runs (18 atoms, 891-point k-mesh for the density of states, spin-polarised): 45 s (150 k-points) and 98 s (576 k-points) on 16 vCPUs."]}}